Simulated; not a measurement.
{"material": "R-3m CuAlO₂(01-12) on F-43m TaRuSb(110)", "family": "junctions of semiconductors and insulators", "design": {"substrate": "TaRuSb", "film": "CuAlO2", "fit": 1}, "method": "One abrupt interface between two stoichiometric slabs in vacuum, at 0 K, with the film strained to the substrate. Indices are on the axes of each space group's standard setting. Each crystal was relaxed beforehand in r²SCAN+rVV10 in VASP. The learned potential PET-MAD ranked its faces and endings, and with D3 chose the arrangement, and but for magnetic metals and some other magnets set the film's thinning and inner displacements and each slab's far face, which DFT holds as they are. r²SCAN+rVV10 in our DFT code (PAW, 480 eV, dipole correction) relaxed up to 6 Å on each side of the interface, and the same atoms of each slab alone, for up to three pairs of endings. The values are those of the pair with the highest work of separation less the cost of its two cuts, which is the potential's less what the bare slabs gain in DFT. Band edges are those of the unstrained bulk crystals in HSE06, plus any spin–orbit shift from r²SCAN in VASP, lined up by the atoms' potentials in each slab's middle, and followed to the interface along any field there.", "check_against_measurements": {"summary": "The valence offsets were compared with published measurements on 103 pairs, whatever face was measured, and the conduction offsets on 40, many of them derived from measured gaps. They were 0.91 and 0.93 eV off (root mean square). Half of the valence offsets were within 0.38 eV, but 19 missed by over 1 eV, and the worst by 3.9 eV. Sorted afterwards, those with a face that is said to be made neutral by a partly filled plane, or with a warning of a field, did no better than predicting no change, and those with a gap of over 6 eV were about 1.2 eV off. The work and the dipole are unchecked. About a fifth of the library was added after this comparison: most of its magnets, ordered alloys and semimetals, every crystal of over 24 atoms, and those with Pr, Nd or a noble gas.", "properties": {"valence offset": {"bar": "missed, with a mean error in a change of 0.92 eV, against a bar of 0.35 and 1.76 for predicting no change", "least_change_taken_as_resolved": "0.95 eV"}, "conduction offset": {"bar": "missed, with a mean error in a change of 0.70 eV, against a bar of 0.35 and 1.42 for predicting no change", "least_change_taken_as_resolved": "0.95 eV"}}}, "known_limit": "Our DFT code often warns that a k-mesh, which is shifted off Γ, lacks the crystal's symmetry. For 107 bulk crystals with that warning, the HSE06 gaps were within 0.1 eV of VASP's. Its effect on the slabs is untested.", "warnings": ["Nothing tests how far the two crystals would react in time, or whether this interface could be grown. Other faces, endings or oxygen contents can give very different values."], "caution": "Some of these results are doubtful; see the notes after them.", "substrate": {"formula": "TaRuSb", "space_group": "F-43m", "lattice_lengths_A": [6.141, 6.141, 6.141], "face": "(110)", "cells_in_the_ending": 1, "outer_planes_before_relaxing": "TaRuSb, TaRuSb at 2.2 Å", "on_the_relaxed_bare_face": "each element's outermost atom lies at a depth of 0.0 Å for Sb, 0.4 Å for Ru and 0.4 Å for Ta", "hse06_gap_eV": 1.25, "r2scan_rvv10_gap_without_spin_orbit_coupling_eV": 0.86, "spin_orbit_coupling_included": true, "bare_ionisation_energy_eV": 4.77, "bare_electron_affinity_eV": 3.52}, "film": {"formula": "CuAlO2", "space_group": "R-3m", "lattice_lengths_A": [2.834, 2.834, 16.945], "face": "(01-12)", "cells_in_the_ending": 1, "outer_planes_before_relaxing": "O, CuAl at 0.5 Å, O at 1.0 Å, O at 2.4 Å", "on_the_relaxed_bare_face": "each element's outermost atom lies at a depth of 0.0 Å for O, 0.4 Å for Cu and 0.5 Å for Al", "note": "The lattice lengths are the unstrained crystal's, and the bare levels the strained film's.", "hse06_gap_eV": 3.5, "r2scan_rvv10_gap_without_spin_orbit_coupling_eV": 2.24, "spin_orbit_coupling_included": true, "bare_ionisation_energy_eV": 5.56, "bare_electron_affinity_eV": 2.06}, "fit": "3 cells of CuAlO₂(01-12) on 2 of TaRuSb(110), with [01-1-1] along [001], in 53.3 Å² and 162 atoms; the film is strained by +4.4% and +2.1% in the plane and −2.0% along its normal", "values": {"valence_offset_eV": -1.65, "conduction_offset_eV": 0.6, "work_of_separation_J_per_m2": 1.75, "shortest_distance_across_A": 2.12, "interface_dipole_eV": -0.86, "alignment": "straddling (type I), with the lower conduction edge in TaRuSb and the higher valence edge in TaRuSb"}, "standard_errors": {}, "definitions": {"valence_offset_eV": "The film's valence edge less the substrate's.", "conduction_offset_eV": "The film's conduction edge less the substrate's.", "work_of_separation_J_per_m2": "The energy to part the interface into two relaxed slabs, with the film still strained.", "shortest_distance_across_A": "The shortest distance between an atom of the substrate and one of the film.", "interface_dipole_eV": "How far joining raises the film's levels against the substrate's, from where a common vacuum level puts them."}, "search": ["the learned potential PET-MAD, with D3's dispersion, relaxed 32 placings, and has a work of separation of 1.82 J/m² for this one", "TaRuSb ends, before relaxing and in one cell of its face, in TaRuSb, TaRuSb at 2.2 Å", "CuAlO₂ ends, before relaxing and in one cell of its face, in O, CuAl at 0.5 Å, O at 1.0 Å, O at 2.4 Å"], "other_endings": [], "bonding": "shortest distance across 2.12 Å (O–Ta, the film's atom first); contacts within 1.17 times their covalent radii and 0.7 Å of both atoms' shortest: O–Ta 3.8 per nm² at 2.12–2.13 Å, Cu–Ru 5.6 per nm² at 2.64–2.84 Å, Cu–Sb 3.8 per nm² at 2.93–2.94 Å, Al–Sb 3.8 per nm² at 2.95 Å", "structure": {"cell_A": [[0.0, 6.141, 0.0], [-8.684, 0.0, 0.0], [0.0, 0.0, 56.0]], "symbols": "Ta Ru Sb Ta Ru Sb Ta Ru Sb Ta Ru Sb Ta Ru Sb Ta Ru Sb Ta Ru Sb Ta Ru Sb Ta Ru Sb Ta Ru Sb Ta Ru Sb Ta Ru Sb Ta Ru Sb Ta Ru Sb Ta Ru Sb Ta Ru Sb Ta Ru Sb Ta Ru Sb Ta Ru Sb Ta Ru Sb Ta Ru Sb Ta Ru Sb O Cu Al O O Cu Al O O Cu Al O O Cu Al O O Cu Al O O Cu Al O O Cu Al O O Cu Al O O Cu Al O O Cu Al O O Cu Al O O Cu Al O O Cu Al O O Cu Al O O Cu Al O O Cu Al O O Cu Al O O Cu Al O O Cu Al O O Cu Al O O Cu Al O O Cu Al O O Cu Al O O Cu Al O", "substrate_atoms": 66, "positions_from_the_learned_potential_A": [[-4.34, 6.14, 7.86], [-2.17, 4.65, 7.86], [-4.34, 2.97, 7.55], [-2.17, 3.09, 9.83], [-4.34, 1.5, 9.9], [-2.17, 0.02, 9.96], [-4.34, 6.13, 12.09], [-2.17, 4.61, 12.08], [-4.34, 3.07, 12.05], [-2.17, 3.07, 14.23], [-4.34, 1.54, 14.23], [-2.17, 0.0, 14.23], [-4.34, 0.0, 16.4], [-2.17, 4.61, 16.4], [-4.34, 3.07, 16.4], [-2.17, 3.07, 18.57], [-4.34, 1.54, 18.57], [-2.17, 0.0, 18.57], [-4.34, 0.0, 20.74], [-2.17, 4.61, 20.74], [-4.34, 3.07, 20.74], [-2.17, 3.07, 22.91], [-4.34, 1.54, 22.91], [-2.17, 0.0, 22.91], [-4.34, 6.14, 25.08], [-2.17, 4.59, 25.06], [-4.35, 3.07, 25.08], [-2.17, 3.04, 27.23], [-4.33, 1.51, 27.21], [-2.17, 6.14, 27.2], [-4.26, 6.05, 29.41], [-2.17, 4.57, 29.26], [-4.41, 2.99, 29.41], [-8.68, 6.14, 7.86], [-6.51, 4.65, 7.86], [-8.68, 2.97, 7.55], [-6.51, 3.09, 9.83], [-0.0, 1.5, 9.9], [-6.51, 0.02, 9.96], [-8.68, 6.13, 12.09], [-6.51, 4.61, 12.08], [-8.68, 3.07, 12.05], [-6.51, 3.07, 14.23], [0.0, 1.54, 14.23], [-6.51, 0.0, 14.23], [-8.68, 0.0, 16.4], [-6.51, 4.61, 16.4], [-8.68, 3.07, 16.4], [-6.51, 3.07, 18.57], [-8.68, 1.54, 18.57], [-6.51, 0.0, 18.57], [-8.68, 0.0, 20.74], [-6.51, 4.61, 20.74], [-8.68, 3.07, 20.74], [-6.51, 3.07, 22.91], [-8.68, 1.54, 22.91], [-6.51, 0.0, 22.91], [-8.68, 6.14, 25.08], [-6.51, 4.61, 25.08], [-8.68, 3.07, 25.08], [-6.51, 3.11, 27.25], [-0.02, 1.51, 27.21], [-6.51, 0.06, 27.23], [-0.09, 6.05, 29.41], [-6.51, 4.67, 29.28], [-8.61, 2.99, 29.41], [-5.05, 2.13, 48.45], [-5.05, 3.98, 48.05], [-3.6, 1.11, 47.97], [-5.05, 5.89, 47.72], [-3.6, 1.25, 46.14], [-3.6, 3.11, 45.75], [-5.05, 0.02, 45.79], [-3.6, 4.96, 45.35], [-5.05, 0.38, 43.94], [-5.05, 2.25, 43.49], [-3.6, 5.32, 43.48], [-5.05, 4.12, 43.0], [-3.6, 5.8, 41.66], [-3.6, 1.53, 41.18], [-5.05, 4.6, 41.17], [-3.6, 3.41, 40.69], [-5.05, 5.08, 39.35], [-5.05, 0.82, 38.87], [-3.6, 3.89, 38.86], [-5.05, 2.7, 38.38], [-3.6, 4.37, 37.04], [-3.6, 0.11, 36.56], [-5.05, 3.18, 36.55], [-3.6, 1.96, 36.08], [-5.04, 3.57, 34.68], [-5.06, 5.42, 34.24], [-3.61, 2.33, 34.27], [-5.05, 1.14, 33.8], [-3.56, 2.66, 32.41], [-3.43, 4.53, 31.74], [-5.08, 1.55, 31.98], [-3.65, 0.39, 31.35], [-7.94, 2.13, 48.45], [-7.94, 3.98, 48.05], [-6.5, 1.11, 47.97], [-7.94, 5.89, 47.72], [-6.5, 1.25, 46.14], [-6.49, 3.11, 45.75], [-7.94, 0.02, 45.79], [-6.5, 4.96, 45.35], [-7.94, 0.38, 43.94], [-7.94, 2.25, 43.49], [-6.49, 5.32, 43.48], [-7.94, 4.12, 43.0], [-6.49, 5.8, 41.66], [-6.5, 1.53, 41.18], [-7.94, 4.6, 41.17], [-6.49, 3.41, 40.69], [-7.94, 5.08, 39.35], [-7.94, 0.82, 38.87], [-6.49, 3.89, 38.86], [-7.94, 2.7, 38.38], [-6.49, 4.37, 37.04], [-6.5, 0.11, 36.56], [-7.94, 3.18, 36.55], [-6.5, 1.97, 36.08], [-7.95, 3.57, 34.68], [-7.92, 5.42, 34.25], [-6.5, 2.38, 34.26], [-7.94, 1.14, 33.8], [-6.5, 2.8, 32.39], [-6.49, 4.7, 31.92], [-7.91, 1.55, 31.98], [-6.49, 0.44, 31.49], [-2.15, 2.13, 48.45], [-2.15, 3.98, 48.05], [-0.71, 1.11, 47.97], [-2.15, 5.89, 47.72], [-0.71, 1.25, 46.14], [-0.71, 3.11, 45.75], [-2.15, 0.02, 45.79], [-0.71, 4.96, 45.35], [-2.15, 0.38, 43.94], [-2.15, 2.25, 43.49], [-0.71, 5.32, 43.48], [-2.15, 4.12, 43.0], [-0.71, 5.8, 41.66], [-0.71, 1.53, 41.18], [-2.15, 4.6, 41.17], [-0.71, 3.41, 40.69], [-2.15, 5.08, 39.35], [-2.15, 0.82, 38.87], [-0.71, 3.89, 38.86], [-2.15, 2.7, 38.38], [-0.71, 4.37, 37.04], [-0.71, 0.11, 36.56], [-2.15, 3.18, 36.55], [-0.7, 1.96, 36.08], [-2.15, 3.52, 34.68], [-2.15, 5.35, 34.22], [-0.7, 2.33, 34.26], [-2.15, 1.05, 33.81], [-0.75, 2.66, 32.41], [-0.89, 4.51, 31.71], [-2.15, 1.43, 32.02], [-0.66, 0.39, 31.34]], "relaxed_positions_A": [[-4.34, 6.14, 7.86], [-2.17, 4.65, 7.86], [-4.34, 2.97, 7.55], [-2.17, 3.09, 9.83], [-4.34, 1.5, 9.9], [-2.17, 0.02, 9.96], [-4.34, 6.13, 12.09], [-2.17, 4.61, 12.08], [-4.34, 3.07, 12.05], [-2.17, 3.07, 14.23], [-4.34, 1.54, 14.23], [-2.17, 0.0, 14.23], [-4.34, 0.0, 16.4], [-2.17, 4.61, 16.4], [-4.34, 3.07, 16.4], [-2.17, 3.07, 18.57], [-4.34, 1.54, 18.57], [-2.17, 0.0, 18.57], [-4.34, 0.0, 20.74], [-2.17, 4.61, 20.74], [-4.34, 3.07, 20.74], [-2.17, 3.07, 22.91], [-4.34, 1.54, 22.91], [-2.17, 0.0, 22.91], [-4.34, 6.15, 25.09], [-2.17, 4.61, 25.09], [-4.34, 3.08, 25.08], [-2.17, 3.1, 27.31], [-4.33, 1.54, 27.25], [-2.17, 6.17, 27.22], [-4.31, 6.11, 29.41], [-2.17, 4.59, 29.3], [-4.43, 2.99, 29.48], [-8.68, 6.14, 7.86], [-6.51, 4.65, 7.86], [-8.68, 2.97, 7.55], [-6.51, 3.09, 9.83], [-0.0, 1.5, 9.9], [-6.51, 0.02, 9.96], [-8.68, 6.13, 12.09], [-6.51, 4.61, 12.08], [-8.68, 3.07, 12.05], [-6.51, 3.07, 14.23], [0.0, 1.54, 14.23], [-6.51, 0.0, 14.23], [-8.68, 0.0, 16.4], [-6.51, 4.61, 16.4], [-8.68, 3.07, 16.4], [-6.51, 3.07, 18.57], [-8.68, 1.54, 18.57], [-6.51, 0.0, 18.57], [-8.68, 0.0, 20.74], [-6.51, 4.61, 20.74], [-8.68, 3.07, 20.74], [-6.51, 3.07, 22.91], [-8.68, 1.54, 22.91], [-6.51, 0.0, 22.91], [-8.69, 6.15, 25.08], [-6.51, 4.62, 25.08], [-8.69, 3.08, 25.08], [-6.51, 3.14, 27.28], [-0.01, 1.54, 27.24], [-6.51, 0.08, 27.21], [-0.03, 6.11, 29.41], [-6.51, 4.72, 29.29], [-8.59, 2.98, 29.48], [-5.05, 2.09, 48.42], [-5.05, 3.94, 48.03], [-3.6, 1.07, 47.95], [-5.05, 5.85, 47.69], [-3.6, 1.21, 46.12], [-3.6, 3.07, 45.72], [-5.05, -0.02, 45.76], [-3.6, 4.92, 45.33], [-5.05, 0.34, 43.91], [-5.05, 2.2, 43.46], [-3.6, 5.27, 43.46], [-5.05, 4.08, 42.98], [-3.6, 5.76, 41.63], [-3.6, 1.49, 41.15], [-5.05, 4.56, 41.15], [-3.6, 3.37, 40.67], [-5.05, 5.04, 39.32], [-5.05, 0.78, 38.84], [-3.6, 3.85, 38.84], [-5.05, 2.65, 38.36], [-3.6, 4.33, 37.01], [-3.6, 0.07, 36.53], [-5.05, 3.14, 36.53], [-3.61, 1.92, 36.08], [-5.04, 3.52, 34.68], [-5.05, 5.37, 34.21], [-3.61, 2.28, 34.25], [-5.05, 1.1, 33.78], [-3.55, 2.62, 32.41], [-3.48, 4.51, 31.81], [-5.07, 1.51, 31.94], [-3.61, 0.3, 31.39], [-7.94, 2.09, 48.42], [-7.94, 3.94, 48.03], [-6.5, 1.07, 47.95], [-7.94, 5.85, 47.69], [-6.5, 1.21, 46.12], [-6.5, 3.07, 45.72], [-7.94, -0.02, 45.76], [-6.5, 4.92, 45.33], [-7.94, 0.34, 43.91], [-7.94, 2.2, 43.46], [-6.5, 5.27, 43.46], [-7.94, 4.08, 42.98], [-6.5, 5.76, 41.63], [-6.5, 1.49, 41.15], [-7.94, 4.56, 41.15], [-6.5, 3.37, 40.67], [-7.94, 5.04, 39.32], [-7.94, 0.78, 38.84], [-6.5, 3.85, 38.84], [-7.94, 2.65, 38.36], [-6.5, 4.33, 37.01], [-6.5, 0.07, 36.53], [-7.94, 3.14, 36.53], [-6.5, 1.92, 36.07], [-7.95, 3.52, 34.68], [-7.94, 5.37, 34.21], [-6.5, 2.32, 34.23], [-7.94, 1.1, 33.78], [-6.5, 2.74, 32.38], [-6.49, 4.64, 31.93], [-7.92, 1.51, 31.94], [-6.49, 0.36, 31.5], [-2.15, 2.09, 48.42], [-2.15, 3.94, 48.03], [-0.71, 1.07, 47.95], [-2.15, 5.85, 47.69], [-0.71, 1.21, 46.12], [-0.71, 3.07, 45.72], [-2.16, -0.02, 45.76], [-0.71, 4.92, 45.33], [-2.15, 0.34, 43.91], [-2.15, 2.2, 43.46], [-0.71, 5.27, 43.46], [-2.15, 4.08, 42.98], [-0.71, 5.76, 41.63], [-0.71, 1.49, 41.15], [-2.15, 4.56, 41.15], [-0.71, 3.37, 40.67], [-2.15, 5.04, 39.32], [-2.15, 0.78, 38.84], [-0.71, 3.85, 38.84], [-2.15, 2.65, 38.36], [-0.71, 4.33, 37.01], [-0.71, 0.07, 36.53], [-2.15, 3.14, 36.53], [-0.7, 1.92, 36.08], [-2.15, 3.48, 34.68], [-2.15, 5.31, 34.21], [-0.7, 2.28, 34.25], [-2.15, 1.02, 33.82], [-0.76, 2.62, 32.41], [-0.83, 4.5, 31.8], [-2.15, 1.38, 32.02], [-0.7, 0.3, 31.39]], "largest_force_eV_per_A": 0.06}, "notes_on_the_results": {"warnings": ["Alone, the slab of TaRuSb has states deep in its gap, as a face that isn't fully reconstructed does. Its bare levels, the dipole and the work may therefore be far from a real surface's, and so may the line-up where the crystals hardly bond."]}, "run_times": ["structure search with the learned potential PET-MAD and D3 (162 atoms): 276 s on 16 vCPUs (AMD EPYC).", "r²SCAN+rVV10 potentials and edges of a bulk crystal in our DFT code, 2 runs (3 to 4 atoms): 5 s each on 16 vCPUs (AMD EPYC).", "HSE06 band edges of a bulk crystal in our DFT code, 2 runs (3 to 4 atoms): 6 to 8 s each on 16 vCPUs (AMD EPYC).", "r²SCAN+rVV10 relaxation of a slab in our DFT code, 3 runs (66 to 162 atoms): 67 to 967 s each on 16 vCPUs (Intel Xeon).", "r²SCAN+rVV10 single point of a slab in our DFT code, 3 runs (66 to 162 atoms): 79 to 545 s each on 16 vCPUs (Intel Xeon)."]}